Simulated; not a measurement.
{"series": "The cleavage of fcc crystals on (1 1 1), with Be on their sites, 1 in 4 cells", "what_changes": "the crystal", "about": "These values are gathered from the members' own records, and the series may have further members that aren't given here. A pair of members is compared in the methods that have both. The methods disagree on it if two put it in opposite orders, each by more than any stated margin, and it's otherwise too close to tell if one is within that margin. Signs are counted likewise. A percentage is null where the mean size is within the margin. Agreement between methods doesn't show that they're right.", "quantities": [{"quantity": "the change in the relaxed work of separation, in eV for each guest", "methods_and_checks": ["The work of separation is the energy to part the crystal at a cut, per unit area, and so is the sum of the two new faces' energies. The rigid one moves the two sides apart with no atom relaxed, and the traction is its slope with the opening. The relaxed work's change for each guest is the guest's energy on the new face less that in the crystal, which is the segregation energy in Rice and Wang's theory of embrittlement. A negative one weakens the crystal. The number of guests is fixed, as in a fast fracture, and every cell is neutral. r²SCAN relaxed a member in VASP 6.6.1 (a patched build), and any other functional is a single point on its structures, strained to its own lattice but for HSE06 and r²SCAN+rVV10. On the cases calculated so far, the main method missed its check against published measurements, most of them taken from abstracts or at second hand: against solutes' measured enthalpies of segregation to elements' surfaces, the sign was right in 63 of 69. The size was off by 85% (0.33 eV) at the median of 30, and typically 1.7 times the measured one, and the order was right in 87% of the pairs whose measurements differ by over 30%."], "members": [{"member": "Al", "r2SCAN": 0.17, "PBEsol": 0.17, "RPBE": 0.18, "r2SCAN+rVV10": 0.17}, {"member": "Cu", "r2SCAN": 0.11, "PBEsol": 0.12, "RPBE": 0.19, "r2SCAN+rVV10": 0.06}, {"member": "Rh", "note": "From either of two starts, a single point for PBEsol's value kept under half the moments of the state that it repeats, so it may be another magnetic state's. From either of two starts, a single point for RPBE's value kept under half the moments of the state that it repeats, so it may be another magnetic state's. r²SCAN gave the host's atoms at the faces moments of up to 0.37 μB, though the crystal isn't a magnet. It tends to overstate metals' magnetism.", "r2SCAN": -0.08, "PBEsol": -0.11, "RPBE": -0.03, "r2SCAN+rVV10": -0.17}, {"member": "Ir", "r2SCAN": 0.19, "PBEsol": 0.15, "RPBE": 0.23, "r2SCAN+rVV10": 0.08}], "agreement": {"margin": 0.03, "all methods": {"on_each_member's_sign": {"agree": 3, "disagree": 0, "too_close_to_tell": 1}, "on_each_pair's_order": {"agree": 3, "disagree": 1, "too_close_to_tell": 2}}, "PBEsol against r2SCAN": {"on_each_member's_sign": {"agree": 4, "disagree": 0}, "on_each_pair's_order": {"agree": 4, "disagree": 0, "too_close_to_tell": 2}, "mean_difference": -0.015, "mean_absolute_difference_as_percent_of_the_mean_size": 14.5, "mean_absolute_difference_in_changes_between_members_as_percent_of_their_mean_size": 20.7}, "RPBE against r2SCAN": {"on_each_member's_sign": {"agree": 3, "disagree": 0, "too_close_to_tell": 1}, "on_each_pair's_order": {"agree": 4, "disagree": 0, "too_close_to_tell": 2}, "mean_difference": 0.045, "mean_absolute_difference_as_percent_of_the_mean_size": 32.7, "mean_absolute_difference_in_changes_between_members_as_percent_of_their_mean_size": 25.3}, "r2SCAN+rVV10 against r2SCAN": {"on_each_member's_sign": {"agree": 4, "disagree": 0}, "on_each_pair's_order": {"agree": 4, "disagree": 0, "too_close_to_tell": 2}, "mean_difference": -0.0625, "mean_absolute_difference_as_percent_of_the_mean_size": 45.5, "mean_absolute_difference_in_changes_between_members_as_percent_of_their_mean_size": 42.5}}}, {"quantity": "the change in the peak of the rigid traction, in per cent", "methods_and_checks": ["The work of separation is the energy to part the crystal at a cut, per unit area, and so is the sum of the two new faces' energies. The rigid one moves the two sides apart with no atom relaxed, and the traction is its slope with the opening. The relaxed work's change for each guest is the guest's energy on the new face less that in the crystal, which is the segregation energy in Rice and Wang's theory of embrittlement. A negative one weakens the crystal. The number of guests is fixed, as in a fast fracture, and every cell is neutral. r²SCAN relaxed a member in VASP 6.6.1 (a patched build), and any other functional is a single point on its structures, strained to its own lattice but for HSE06 and r²SCAN+rVV10. On the cases calculated so far, the main method missed its check against published measurements, most of them taken from abstracts or at second hand: against solutes' measured enthalpies of segregation to elements' surfaces, the sign was right in 63 of 69. The size was off by 85% (0.33 eV) at the median of 30, and typically 1.7 times the measured one, and the order was right in 87% of the pairs whose measurements differ by over 30%."], "members": [{"member": "Al", "r2SCAN": 9.4, "PBEsol": 11.6, "RPBE": 12.6, "r2SCAN+rVV10": 9.0}, {"member": "Cu", "r2SCAN": 4.1, "PBEsol": 2.7, "RPBE": 6.5, "r2SCAN+rVV10": 2.9}, {"member": "Rh", "note": "From either of two starts, a single point for PBEsol's value kept under half the moments of the state that it repeats, so it may be another magnetic state's. From either of two starts, a single point for RPBE's value kept under half the moments of the state that it repeats, so it may be another magnetic state's. r²SCAN gave the host's atoms at the faces moments of up to 0.37 μB, though the crystal isn't a magnet. It tends to overstate metals' magnetism.", "r2SCAN": -0.7, "PBEsol": -2.8, "RPBE": -0.8, "r2SCAN+rVV10": -1.5}, {"member": "Ir", "r2SCAN": -0.9, "PBEsol": -2.2, "RPBE": -0.9, "r2SCAN+rVV10": -1.5}], "agreement": {"margin": 1.0, "all methods": {"on_each_member's_sign": {"agree": 2, "disagree": 0, "too_close_to_tell": 2}, "on_each_pair's_order": {"agree": 5, "disagree": 0, "too_close_to_tell": 1}}, "PBEsol against r2SCAN": {"on_each_member's_sign": {"agree": 2, "disagree": 0, "too_close_to_tell": 2}, "on_each_pair's_order": {"agree": 5, "disagree": 0, "too_close_to_tell": 1}, "mean_difference": -0.65, "mean_absolute_difference_as_percent_of_the_mean_size": 46.4, "mean_absolute_difference_in_changes_between_members_as_percent_of_their_mean_size": 36.4}, "RPBE against r2SCAN": {"on_each_member's_sign": {"agree": 2, "disagree": 0, "too_close_to_tell": 2}, "on_each_pair's_order": {"agree": 5, "disagree": 0, "too_close_to_tell": 1}, "mean_difference": 1.38, "mean_absolute_difference_as_percent_of_the_mean_size": 37.7, "mean_absolute_difference_in_changes_between_members_as_percent_of_their_mean_size": 34.5}, "r2SCAN+rVV10 against r2SCAN": {"on_each_member's_sign": {"agree": 2, "disagree": 0, "too_close_to_tell": 2}, "on_each_pair's_order": {"agree": 5, "disagree": 0, "too_close_to_tell": 1}, "mean_difference": -0.75, "mean_absolute_difference_as_percent_of_the_mean_size": 19.9, "mean_absolute_difference_in_changes_between_members_as_percent_of_their_mean_size": 7.3}}}]}